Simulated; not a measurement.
{"material": "P4/mmm Sr₂Nb₅O₉(001) on P4₂/mnm GeO₂(100)", "family": "metals on semiconductors and insulators", "design": {"substrate": "GeO2", "film": "Sr2Nb5O9", "fit": 1}, "method": "One abrupt interface between two stoichiometric slabs in vacuum, at 0 K, with the film strained to the substrate. Each crystal was relaxed beforehand in r²SCAN+rVV10 in VASP. The learned potential PET-MAD ranked its faces and endings, and with D3 chose the arrangement, and but for a ferromagnet set the film's thinning and inner displacements and each slab's far face, which DFT holds as they are. r²SCAN+rVV10 in our DFT code (PAW, 480 eV, dipole correction) relaxed up to 6 Å on each side of the interface, and the same atoms of each slab alone, for up to three pairs of endings. The values are those of the pair with the highest work of separation less what its two cuts cost in the potential. Band edges are those of the unstrained bulk crystals in HSE06, plus any spin–orbit shift from r²SCAN in VASP, lined up by the atoms' potentials in each slab's middle, and followed to the interface along any field there.", "check_against_measurements": {"summary": "The barriers were compared with published measurements on 249 pairs, whatever face was measured and with a pair's two barriers related by its measured gap, and were 0.45 eV off for electrons and 0.53 for holes (root mean square), with the largest misses on wide gaps. Their differences between two substrates under one metal beat predicting none, though for electrons only narrowly without the gaps of over 5 eV, but those between two metals on one substrate didn't: they were 0.44 eV off against 0.38, though 70% of those measured at 0.2 eV or more had the right sign. The works were compared with those of 62 pairs, mostly from liquid drops on ceramics or glass and then raised by 28% (the median by which the solid metals' calculated surface energies exceed their liquids' measured surface tensions), and were 0.76 J/m² too high on average, most of all on nitrides, SiC and diamond, and their differences were worse than predicting none (1.04 against 0.54 J/m²). The dipole is unchecked. Where two metals' barriers were calculated to differ by 0.65 eV or more, the measured difference was typically a third of that, so a ranking of metals is the calculation's, and may not hold in real contacts. The 25 electron barriers that were calculated at 0.6 eV or less, with 1.5 eV or more for holes, were 0.5 eV too low on average. About a fifth of the library was added after this comparison: most of its magnets, ordered alloys and semimetals, every crystal of over 24 atoms, and those with Pr, Nd or a noble gas. Eleven electron barriers with those metals, seven of them Cr's, were then 0.77 eV off, or 0.43 without Cr on BN, which was 2.2 eV too low. Three more were stopped unfinished.", "properties": {"electron barrier": {"bar": "missed, with an error in a change of substrate of 0.63 eV, against a bar of 0.40 and 1.31 for predicting no change", "least_change_taken_as_resolved": "0.65 eV"}, "hole barrier": {"bar": "missed, with an error in a change of substrate of 0.80 eV, against a bar of 0.40 and 1.71 for predicting no change", "least_change_taken_as_resolved": "0.8 eV"}}, "failed": {"a barrier's change between two metals on one substrate": "an error of 0.44 eV, against a bar of 0.40 and 0.38 for predicting no change", "work of separation": "an error in a change of 1.04 J/m², against a bar of 0.45 and 0.54 for predicting no change"}}, "known_limit": "Against measurements of liquid metals on crystals with a gap, this method's works of separation did worse than predicting no change. They are those of ideal, clean faces, and can be many times the measured ones, above all on diamond, SiC and nitrides. Where a line on other endings gives only their values, their warnings weren't printed. Such an ending may have a field, charge in its bands, next to no gap or rearranged atoms, as about half of those in a test of junctions did.", "warnings": ["Nothing tests whether the two crystals would react, or whether this interface could be grown. Other faces, endings or oxygen contents can give very different values."], "substrate": {"formula": "GeO2", "space_group": "P4_2/mnm", "lattice_lengths_A": [4.4, 4.4, 2.875], "face": "(100)", "cells_in_the_ending": 1, "outer_planes_before_relaxing": "O, Ge at 0.9 Å, O at 1.7 Å, O at 2.2 Å", "hse06_gap_eV": 3.75, "spin_orbit_coupling_included": true, "bare_ionisation_energy_eV": 9.57, "bare_electron_affinity_eV": 5.82}, "film": {"formula": "Sr2Nb5O9", "space_group": "P4/mmm", "lattice_lengths_A": [4.14, 4.14, 12.001], "face": "(001)", "cells_in_the_ending": 1, "outer_planes_before_relaxing": "SrO, NbO₂ at 2.0 Å", "bare_work_function_eV": 1.68}, "fit": "3 cells of Sr₂Nb₅O₉(001) on 4 of GeO₂(100), with [110] along [001], in 50.6 Å² and 144 atoms; the film is strained by +0.2% and −1.8% in the plane and +0.6% along its normal", "values": {"electron_barrier_eV": 0.68, "hole_barrier_eV": 3.07, "work_of_separation_J_per_m2": 1.55, "shortest_distance_across_A": 2.41, "interface_dipole_eV": -4.82}, "standard_errors": {}, "definitions": {"electron_barrier_eV": "The substrate's conduction edge less the Fermi level.", "hole_barrier_eV": "The Fermi level less the substrate's valence edge.", "work_of_separation_J_per_m2": "The energy to part the interface into two relaxed slabs, with the film still strained.", "shortest_distance_across_A": "The shortest distance between an atom of the substrate and one of the film.", "interface_dipole_eV": "How far joining raises the film's levels against the substrate's, from where a common vacuum level puts them."}, "search": ["the learned potential PET-MAD, with D3's dispersion, relaxed 32 placings of 2 pairs of endings, and has a work of separation of 1.62 J/m² for this one", "GeO₂ ends, before relaxing and in one cell of its face, in O, Ge at 0.9 Å, O at 1.7 Å, O at 2.2 Å", "Sr₂Nb₅O₉ ends, before relaxing and in one cell of its face, in SrO, NbO₂ at 2.0 Å"], "other_endings": ["in the same DFT with Sr₂Nb₅O₉ ending in NbO₂, Nb₂O at 2.1 Å, which ranks 0.58 J/m² behind: electron barrier −0.35 eV, hole barrier 4.10 eV, dipole −2.63 eV and work of separation 0.99 J/m²"], "bonding": "shortest distance across 2.41 Å (Sr–O, the film's atom first); contacts within 1.17 times their covalent radii and 0.7 Å of both atoms' shortest: Sr–O 11.9 per nm² at 2.41–2.84 Å, Sr–Ge 4.0 per nm² at 3.13–3.35 Å", "structure": {"cell_A": [[-5.751, 0.0, 0.0], [-2.875, -8.799, 0.0], [0.0, 0.0, 43.2]], "symbols": "O Ge O O Ge O O Ge O O Ge O O Ge O O Ge O O Ge O O Ge O O Ge O O Ge O O Ge O O Ge O O Ge O O Ge O O Ge O O Ge O O Ge O O Ge O O Ge O O Ge O O Ge O O Ge O O Ge O O Ge O O Ge O O Ge O O Ge O O Ge O O Ge O O Ge O O Ge O O Ge O O O Nb Nb Nb O Nb O O Sr O Nb O O O Sr O O Nb Nb Nb O Nb O O Sr O Nb O O O Sr O O Nb Nb Nb O Nb O O Sr O Nb O O O Sr", "substrate_atoms": 96, "positions_from_the_learned_potential_A": [[-5.75, -2.8, 6.78], [-4.31, -2.27, 7.75], [-5.75, -1.2, 8.52], [-4.31, -3.48, 9.13], [-5.75, -4.4, 9.95], [-4.31, -0.85, 10.79], [-5.75, -3.05, 11.3], [-4.31, -2.2, 12.15], [-5.75, -1.34, 13.0], [-4.31, -3.54, 13.49], [-5.75, -4.4, 14.35], [-4.31, -0.86, 15.2], [-5.75, -3.06, 15.69], [-4.31, -2.2, 16.55], [-5.75, -1.34, 17.4], [-4.31, -3.54, 17.89], [-5.75, -4.4, 18.75], [-4.31, -0.82, 19.66], [-5.74, -3.04, 20.12], [-4.3, -2.18, 20.9], [-5.75, -1.3, 21.79], [-4.28, -3.38, 22.39], [-5.73, -4.33, 23.12], [-4.32, -0.63, 24.18], [-2.88, -2.8, 6.78], [-1.44, -2.27, 7.75], [-2.88, -1.2, 8.52], [-1.44, -3.48, 9.13], [-2.88, -4.4, 9.95], [-1.44, -0.85, 10.79], [-2.88, -3.05, 11.3], [-1.44, -2.2, 12.15], [-2.88, -1.34, 13.0], [-1.44, -3.54, 13.49], [-2.88, -4.4, 14.35], [-1.44, -0.86, 15.2], [-2.88, -3.06, 15.69], [-1.44, -2.2, 16.55], [-2.88, -1.34, 17.4], [-1.44, -3.54, 17.89], [-2.88, -4.4, 18.75], [-1.43, -0.82, 19.66], [-2.86, -3.05, 20.13], [-1.43, -2.19, 20.91], [-2.86, -1.28, 21.81], [-1.44, -3.39, 22.38], [-2.86, -4.44, 23.14], [-1.41, -0.7, 24.17], [-5.75, -7.2, 6.78], [-4.31, -6.67, 7.75], [-5.75, -5.6, 8.52], [-4.31, -7.88, 9.13], [-5.75, -8.8, 9.95], [-4.31, -5.25, 10.79], [-5.75, -7.45, 11.3], [-4.31, -6.6, 12.15], [-5.75, -5.74, 13.0], [-4.31, -7.94, 13.49], [-2.88, 0.0, 14.35], [-4.31, -5.26, 15.2], [-5.75, -7.46, 15.69], [-4.31, -6.6, 16.55], [-5.75, -5.74, 17.4], [-4.31, -7.94, 17.89], [-2.88, 0.0, 18.75], [-4.31, -5.23, 19.68], [-5.75, -7.43, 20.16], [-4.32, -6.57, 20.96], [-5.76, -5.66, 21.88], [-4.31, -7.78, 22.48], [-2.86, -0.08, 23.15], [-4.31, -4.83, 24.23], [-2.88, -7.2, 6.78], [-7.19, -6.67, 7.75], [-2.88, -5.6, 8.52], [-7.19, -7.88, 9.13], [-2.88, -8.8, 9.95], [-7.19, -5.25, 10.79], [-2.88, -7.45, 11.3], [-7.19, -6.6, 12.15], [-2.88, -5.74, 13.0], [-7.19, -7.94, 13.49], [0.0, 0.0, 14.35], [-7.19, -5.26, 15.2], [-2.88, -7.46, 15.69], [-7.19, -6.6, 16.55], [-2.88, -5.74, 17.4], [-7.19, -7.94, 17.89], [0.0, 0.0, 18.75], [-7.18, -5.25, 19.66], [-2.88, -7.49, 20.22], [-7.18, -6.57, 20.96], [-2.87, -5.73, 21.9], [-7.2, -7.8, 22.46], [-5.75, -0.09, 23.08], [-7.15, -4.76, 24.27], [-4.14, -7.17, 36.42], [-1.26, -1.31, 36.42], [-5.57, -8.64, 36.31], [-4.14, -7.17, 34.36], [-1.26, -1.31, 34.36], [-8.45, -8.64, 34.22], [-5.57, -8.64, 32.31], [-4.14, -7.18, 32.17], [-1.26, -1.31, 32.16], [-8.4, -8.65, 30.36], [-2.79, -0.03, 30.27], [-5.49, -8.59, 28.33], [-4.16, -7.16, 28.61], [-1.22, -1.24, 28.23], [-5.65, -8.31, 26.46], [-8.27, -8.71, 26.42], [-4.14, -1.31, 36.42], [-4.14, -4.24, 36.42], [-5.57, -2.77, 36.31], [-4.14, -1.31, 34.36], [-4.13, -4.25, 34.36], [-2.7, -2.78, 34.22], [-5.57, -2.78, 32.31], [-4.14, -1.31, 32.17], [-4.14, -4.24, 32.16], [-2.65, -2.76, 30.36], [-5.61, -2.83, 30.14], [-5.45, -2.79, 28.15], [-4.03, -1.36, 28.18], [-4.07, -4.23, 28.07], [-5.7, -2.61, 26.29], [-2.41, -2.53, 26.24], [-7.01, -4.24, 36.42], [-7.01, -7.17, 36.42], [-2.7, -5.7, 36.31], [-7.01, -4.24, 34.36], [-7.01, -7.18, 34.36], [-5.57, -5.71, 34.22], [-2.7, -5.71, 32.31], [-7.01, -4.24, 32.17], [-7.01, -7.17, 32.16], [-5.53, -5.67, 30.37], [-2.73, -5.5, 30.22], [-2.62, -5.72, 28.25], [-6.97, -4.28, 28.06], [-7.01, -7.17, 28.56], [-2.86, -6.26, 26.47], [-5.43, -5.75, 26.33]], "relaxed_positions_A": [[-5.75, -2.8, 6.78], [-4.31, -2.27, 7.75], [-5.75, -1.2, 8.52], [-4.31, -3.48, 9.13], [-5.75, -4.4, 9.95], [-4.31, -0.85, 10.79], [-5.75, -3.05, 11.3], [-4.31, -2.2, 12.15], [-5.75, -1.34, 13.0], [-4.31, -3.54, 13.49], [-5.75, -4.4, 14.35], [-4.31, -0.86, 15.2], [-5.75, -3.06, 15.69], [-4.31, -2.2, 16.55], [-5.75, -1.34, 17.4], [-4.31, -3.54, 17.89], [-5.75, -4.4, 18.75], [-4.3, -0.88, 19.61], [-5.75, -3.06, 20.1], [-4.31, -2.24, 20.96], [-5.75, -1.25, 21.77], [-4.37, -3.37, 22.39], [-5.75, -4.45, 23.02], [-4.32, -0.48, 24.24], [-2.88, -2.8, 6.78], [-1.44, -2.27, 7.75], [-2.88, -1.2, 8.52], [-1.44, -3.48, 9.13], [-2.88, -4.4, 9.95], [-1.44, -0.85, 10.79], [-2.88, -3.05, 11.3], [-1.44, -2.2, 12.15], [-2.88, -1.34, 13.0], [-1.44, -3.54, 13.49], [-2.88, -4.4, 14.35], [-1.44, -0.86, 15.2], [-2.88, -3.06, 15.69], [-1.44, -2.2, 16.55], [-2.88, -1.34, 17.4], [-1.44, -3.54, 17.89], [-2.88, -4.4, 18.75], [-1.45, -0.88, 19.61], [-2.87, -3.06, 20.12], [-1.44, -2.24, 20.96], [-2.87, -1.3, 21.85], [-1.38, -3.38, 22.39], [-2.87, -3.91, 23.86], [-1.41, -0.46, 24.25], [-5.75, -7.2, 6.78], [-4.31, -6.67, 7.75], [-5.75, -5.6, 8.52], [-4.31, -7.88, 9.13], [-5.75, -8.8, 9.95], [-4.31, -5.25, 10.79], [-5.75, -7.45, 11.3], [-4.31, -6.6, 12.15], [-5.75, -5.74, 13.0], [-4.31, -7.94, 13.49], [-2.88, 0.0, 14.35], [-4.31, -5.26, 15.2], [-5.75, -7.46, 15.69], [-4.31, -6.6, 16.55], [-5.75, -5.74, 17.4], [-4.31, -7.94, 17.89], [-2.88, 0.0, 18.75], [-4.32, -5.25, 19.58], [-5.75, -7.46, 20.13], [-4.27, -6.55, 20.94], [-5.75, -5.72, 21.75], [-4.32, -7.83, 22.39], [-2.87, -0.0, 23.09], [-4.42, -5.02, 24.16], [-2.88, -7.2, 6.78], [-7.19, -6.67, 7.75], [-2.88, -5.6, 8.52], [-7.19, -7.88, 9.13], [-2.88, -8.8, 9.95], [-7.19, -5.25, 10.79], [-2.88, -7.45, 11.3], [-7.19, -6.6, 12.15], [-2.88, -5.74, 13.0], [-7.19, -7.94, 13.49], [0.0, 0.0, 14.35], [-7.19, -5.26, 15.2], [-2.88, -7.46, 15.69], [-7.19, -6.6, 16.55], [-2.88, -5.74, 17.4], [-7.19, -7.94, 17.89], [0.0, 0.0, 18.75], [-7.19, -5.25, 19.58], [-2.87, -7.51, 20.09], [-7.23, -6.55, 20.94], [-2.87, -5.74, 21.75], [-7.18, -7.82, 22.39], [-5.75, -0.04, 23.05], [-7.05, -5.01, 24.19], [-4.34, -6.69, 36.49], [-1.46, -0.82, 36.49], [-5.77, -8.15, 36.37], [-4.34, -6.69, 34.42], [-1.46, -0.83, 34.42], [-8.65, -8.16, 34.29], [-5.78, -8.15, 32.37], [-4.34, -6.69, 32.23], [-1.46, -0.82, 32.23], [-8.6, -8.16, 30.35], [-2.94, 0.46, 30.33], [-5.71, -8.05, 28.38], [-4.35, -6.66, 28.64], [-1.4, -0.72, 28.28], [-5.83, -7.88, 26.49], [-8.47, -8.14, 26.32], [-4.34, -0.82, 36.49], [-4.34, -3.75, 36.49], [-5.77, -2.28, 36.37], [-4.34, -0.82, 34.42], [-4.34, -3.76, 34.42], [-2.9, -2.29, 34.29], [-5.78, -2.29, 32.37], [-4.34, -0.82, 32.23], [-4.34, -3.75, 32.23], [-2.86, -2.25, 30.33], [-5.78, -2.27, 30.26], [-5.71, -2.27, 28.21], [-4.3, -0.81, 28.23], [-4.3, -3.73, 28.29], [-5.91, -2.28, 26.38], [-2.7, -1.71, 26.09], [-7.21, -3.75, 36.49], [-7.21, -6.68, 36.49], [-2.9, -5.22, 36.37], [-7.21, -3.75, 34.42], [-7.21, -6.69, 34.42], [-5.78, -5.22, 34.29], [-2.9, -5.22, 32.37], [-7.21, -3.76, 32.23], [-7.21, -6.69, 32.23], [-5.75, -5.13, 30.34], [-2.92, -5.11, 30.33], [-2.84, -5.17, 28.33], [-7.18, -3.77, 28.34], [-7.18, -6.67, 28.63], [-2.93, -5.68, 26.57], [-5.68, -5.24, 26.2]], "largest_force_eV_per_A": 0.052}, "run_times": ["structure search with the learned potential PET-MAD and D3 (144 atoms): 460 s on 16 vCPUs (AMD EPYC).", "r²SCAN+rVV10 potentials and edges of a bulk crystal in our DFT code (6 atoms): 4 s on 16 vCPUs (AMD EPYC).", "HSE06 band edges of a bulk crystal in our DFT code (6 atoms): 5 s on 16 vCPUs (AMD EPYC).", "r²SCAN+rVV10 relaxation of a slab in our DFT code, 3 runs (96 to 144 atoms): 99 to 1,220 s each on 16 vCPUs (AMD EPYC, Intel Xeon).", "r²SCAN+rVV10 single point of a slab in our DFT code, 2 runs (96 to 144 atoms): 102 to 244 s each on 16 vCPUs (AMD EPYC).", "r²SCAN+rVV10 relaxation of a slab in our DFT code, 3 runs (48 to 144 atoms): 105 to 3,654 s each on 16 vCPUs (AMD EPYC, Intel Xeon).", "r²SCAN+rVV10 single point of a slab in our DFT code, 3 runs (48 to 144 atoms): 83 to 1,741 s each on 16 vCPUs (AMD EPYC, Intel Xeon)."]}